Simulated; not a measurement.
{"formula": "Mg2Pt8Sb", "space_group": "P4/mmm", "property": "Bader charges", "method": {"name": "r²SCAN, with Bader's analysis of the density", "program": "our DFT code", "known_error": "In our tests on over 100 crystals, our DFT code's and VASP's mean charges of an element differed by 0.01 e in the median, and by about 0.3 e at most, in perchlorates, where our DFT code's match a calculation with all the electrons."}, "notes": ["A Bader charge is not an oxidation state: in a salt it's usually smaller, and in an alloy it also counts how the atoms share the space.", "Our own script averages the atoms' charges, and gives any maximum of the density on a bond between two like atoms of a non-metal or metalloid to those atoms.", "Electrons between the atoms, as in an electride, count as an atom's unless the density has a maximum there.", "The values leave out spin–orbit coupling."], "structure": {"cell": {"a": 3.938, "c": 11.566}, "sites": [["Mg", "2g", 0, 0, 0.3291], ["Pt", "2e", 0, 0.5, 0.5], ["Pt", "2h", 0.5, 0.5, 0.3314], ["Pt", "4i", 0, 0.5, 0.1602], ["Sb", "1c", 0.5, 0.5, 0]], "relaxed_in": "r²SCAN", "starting_structure": "a guess, made by putting other elements into another crystal's structure, and relaxing or resizing it with learned potentials"}, "values": {"mean_charges_e": {"Mg": 1.66, "Pt": -0.53, "Sb": 0.9}, "mean_basin_volumes_Å3": {"Mg": 4.9, "Pt": 19.1, "Sb": 17.1}}, "ground_state": {"method": "r²SCAN", "program": "our DFT code", "energy_above_hull_meV_per_atom": 4, "magnetic_order": "none"}, "run_times": {"this_property": ["Our DFT code, r²SCAN single point with Bader charges (11 atoms, 486 k-points): 36 s on 4 vCPUs (AMD EPYC)."]}}